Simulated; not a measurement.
{"material": "Pbam Ca₂SnO₄(010) on F-43m CdS(110)", "family": "junctions of semiconductors and insulators", "design": {"substrate": "CdS F-43m", "film": "Ca2SnO4", "fit": 1}, "method": "One abrupt interface between two stoichiometric slabs in vacuum, at 0 K, with the film strained to the substrate. Indices are on the axes of each space group's standard setting. Each crystal was relaxed beforehand in r²SCAN+rVV10 in VASP. The learned potential PET-MAD ranked its faces and endings, and with D3 chose the arrangement, and but for magnetic metals and some other magnets set the film's thinning and inner displacements and each slab's far face, which DFT holds as they are. r²SCAN+rVV10 in our DFT code (PAW, 480 eV, dipole correction) relaxed up to 6 Å on each side of the interface, and the same atoms of each slab alone, for up to three pairs of endings. The values are those of the pair with the highest work of separation less the cost of its two cuts, which is the potential's less what the bare slabs gain in DFT. Band edges are those of the unstrained bulk crystals in HSE06, plus any spin–orbit shift from r²SCAN in VASP, lined up by the atoms' potentials in each slab's middle, and followed to the interface along any field there.", "check_against_measurements": {"summary": "The valence offsets were compared with published measurements on 103 pairs, whatever face was measured, and the conduction offsets on 40, many of them derived from measured gaps. They were 0.91 and 0.93 eV off (root mean square). Half of the valence offsets were within 0.38 eV, but 19 missed by over 1 eV, and the worst by 3.9 eV. Sorted afterwards, those with a face that is said to be made neutral by a partly filled plane, or with a warning of a field, did no better than predicting no change, and those with a gap of over 6 eV were about 1.2 eV off. The work and the dipole are unchecked. About a fifth of the library was added after this comparison: most of its magnets, ordered alloys and semimetals, every crystal of over 24 atoms, and those with Pr, Nd or a noble gas.", "properties": {"valence offset": {"bar": "missed, with a mean error in a change of 0.92 eV, against a bar of 0.35 and 1.76 for predicting no change", "least_change_taken_as_resolved": "0.95 eV"}, "conduction offset": {"bar": "missed, with a mean error in a change of 0.70 eV, against a bar of 0.35 and 1.42 for predicting no change", "least_change_taken_as_resolved": "0.95 eV"}}}, "known_limit": "Our DFT code often warns that a k-mesh, which is shifted off Γ, lacks the crystal's symmetry. For 107 bulk crystals with that warning, the HSE06 gaps were within 0.1 eV of VASP's. Its effect on the slabs is untested.", "warnings": ["Nothing tests how far the two crystals would react in time, or whether this interface could be grown. Other faces, endings or oxygen contents can give very different values."], "substrate": {"formula": "CdS", "space_group": "F-43m", "lattice_lengths_A": [5.862, 5.862, 5.862], "face": "(110)", "cells_in_the_ending": 1, "outer_planes_before_relaxing": "CdS, CdS at 2.1 Å", "on_the_relaxed_bare_face": "each element's outermost atom lies at a depth of 0.0 Å for S and 0.7 Å for Cd", "hse06_gap_eV": 2.11, "r2scan_rvv10_gap_without_spin_orbit_coupling_eV": 1.5, "spin_orbit_coupling_included": true, "bare_ionisation_energy_eV": 6.7, "bare_electron_affinity_eV": 4.59}, "film": {"formula": "Ca2SnO4", "space_group": "Pbam", "lattice_lengths_A": [5.748, 9.68, 3.268], "face": "(010)", "cells_in_the_ending": 1, "outer_planes_before_relaxing": "CaO, CaO at 1.3 Å, O at 2.6 Å", "on_the_relaxed_bare_face": "each element's outermost atom lies at a depth of 0.0 Å for O, 0.0 Å for Ca and 2.9 Å for Sn", "note": "The lattice lengths are the unstrained crystal's, and the bare levels the strained film's.", "hse06_gap_eV": 4.47, "r2scan_rvv10_gap_without_spin_orbit_coupling_eV": 3.46, "spin_orbit_coupling_included": true, "bare_ionisation_energy_eV": 6.01, "bare_electron_affinity_eV": 1.54}, "fit": "4 cells of Ca₂SnO₄(010) on 3 of CdS(110), with [100] along [001], in 72.9 Å² and 178 atoms; the film is strained by +2.0% and −4.9% in the plane and +1.5% along its normal", "values": {"valence_offset_eV": -1.68, "conduction_offset_eV": 0.69, "work_of_separation_J_per_m2": 1.47, "shortest_distance_across_A": 2.22, "interface_dipole_eV": -2.36, "alignment": "straddling (type I), with the lower conduction edge in CdS and the higher valence edge in CdS"}, "standard_errors": {}, "definitions": {"valence_offset_eV": "The film's valence edge less the substrate's.", "conduction_offset_eV": "The film's conduction edge less the substrate's.", "work_of_separation_J_per_m2": "The energy to part the interface into two relaxed slabs, with the film still strained.", "shortest_distance_across_A": "The shortest distance between an atom of the substrate and one of the film.", "interface_dipole_eV": "How far joining raises the film's levels against the substrate's, from where a common vacuum level puts them."}, "search": ["the learned potential PET-MAD, with D3's dispersion, relaxed 48 placings of 3 pairs of endings, and has a work of separation of 1.53 J/m² for this one", "CdS ends, before relaxing and in one cell of its face, in CdS, CdS at 2.1 Å", "Ca₂SnO₄ ends, before relaxing and in one cell of its face, in CaO, CaO at 1.3 Å, O at 2.6 Å"], "other_endings": ["in the same DFT with Ca₂SnO₄ ending in CaO, O at 1.4 Å, Sn at 1.9 Å, O at 2.3 Å, which ranks 0.22 J/m² behind: valence offset −1.60 eV, conduction offset +0.77 eV, dipole −2.20 eV and work of separation 1.55 J/m², with a bare ionisation energy of 6.09 eV for Ca₂SnO₄ and O–Cd nearest across (its joined cell's furthest atom, of Cd, moved 0.35 Å)", "in the same DFT with Ca₂SnO₄ ending in O, Sn at 0.5 Å, O at 1.0 Å, CaO at 2.3 Å, which ranks 0.30 J/m² behind: valence offset −1.47 eV, conduction offset +0.90 eV, dipole −0.10 eV and work of separation 1.19 J/m², with a bare ionisation energy of 8.06 eV for Ca₂SnO₄ and O–Cd nearest across (its joined cell's furthest atom, of Cd, moved 0.37 Å)"], "bonding": "shortest distance across 2.22 Å (O–Cd, the film's atom first); contacts within 1.17 times their covalent radii and 0.7 Å of both atoms' shortest: O–Cd 5.5 per nm² at 2.22–2.39 Å, Ca–S 6.9 per nm² at 2.72–3.10 Å", "structure": {"cell_A": [[0.0, 5.862, 0.0], [-12.435, 0.0, 0.0], [0.0, 0.0, 56.0]], "symbols": "Cd S Cd S Cd S Cd S Cd S Cd S Cd S Cd S Cd S Cd S Cd S Cd S Cd S Cd S Cd S Cd S Cd S Cd S Cd S Cd S Cd S Cd S Cd S Cd S Cd S Cd S Cd S Cd S Cd S Cd S Cd S Cd S Cd S O Sn O Ca O O Ca O Sn O Ca O O Ca O Sn O Ca O O Ca O Sn O Ca O O Ca O Sn O Ca O O Ca O Sn O Ca O O Ca O Sn O Ca O O Ca O Sn O Ca O O Ca O Sn O Ca O O Ca O Sn O Ca O O Ca O Sn O Ca O O Ca O Sn O Ca O O Ca O Sn O Ca O O Ca O Sn O Ca O O Ca O Sn O Ca O O Ca O Sn O Ca O O Ca", "substrate_atoms": 66, "positions_from_the_learned_potential_A": [[-8.28, 0.44, 8.16], [-6.21, 1.59, 7.51], [-6.21, 2.96, 9.61], [-8.28, 4.42, 9.78], [-8.29, 0.05, 11.84], [-6.21, 1.51, 11.75], [-6.22, 2.93, 13.85], [-8.29, 4.4, 13.85], [-8.29, 0.0, 15.93], [-6.22, 1.47, 15.93], [-6.22, 2.93, 18.0], [-8.29, 4.4, 18.0], [-8.29, 0.0, 20.07], [-6.22, 1.47, 20.07], [-6.22, 2.93, 22.14], [-8.29, 4.4, 22.14], [-8.27, 5.86, 24.22], [-6.19, 1.44, 24.18], [-6.17, 2.89, 26.24], [-8.24, 4.37, 26.27], [-8.27, 0.02, 28.28], [-6.14, 1.46, 28.3], [-4.14, 0.44, 8.16], [-2.06, 1.59, 7.51], [-2.07, 2.96, 9.61], [-4.14, 4.42, 9.78], [-4.14, 0.05, 11.84], [-2.07, 1.51, 11.75], [-2.07, 2.93, 13.85], [-4.15, 4.4, 13.85], [-4.15, 0.0, 15.93], [-2.07, 1.47, 15.93], [-2.07, 2.93, 18.0], [-4.15, 4.4, 18.0], [-4.15, 0.0, 20.07], [-2.07, 1.47, 20.07], [-2.07, 2.93, 22.14], [-4.15, 4.4, 22.14], [-4.13, 5.82, 24.27], [-2.08, 1.44, 24.18], [-2.08, 2.89, 26.25], [-4.12, 4.38, 26.36], [-4.12, 5.63, 28.59], [-2.1, 1.46, 28.3], [-12.43, 0.44, 8.16], [-10.36, 1.59, 7.51], [-10.36, 2.96, 9.61], [-12.43, 4.42, 9.78], [-12.43, 0.05, 11.84], [-10.36, 1.51, 11.75], [-10.36, 2.93, 13.85], [0.0, 4.4, 13.85], [0.0, 0.0, 15.93], [-10.36, 1.47, 15.93], [-10.36, 2.93, 18.0], [0.0, 4.4, 18.0], [0.0, 0.0, 20.07], [-10.36, 1.47, 20.07], [-10.36, 2.93, 22.14], [0.0, 4.4, 22.14], [-0.0, 5.86, 24.22], [-10.35, 1.43, 24.17], [-10.34, 2.96, 26.18], [-0.01, 4.37, 26.27], [-12.41, 0.02, 28.28], [-10.33, 1.49, 28.2], [-4.12, 0.7, 48.49], [-5.68, 5.42, 47.85], [-4.12, 4.09, 47.52], [-4.12, 2.12, 46.3], [-5.68, 0.39, 46.02], [-5.68, 3.3, 44.99], [-4.13, 5.05, 44.78], [-4.12, 1.18, 43.53], [-5.68, 2.52, 43.09], [-4.12, 3.87, 42.62], [-4.12, 5.86, 41.32], [-5.68, 1.74, 41.2], [-5.68, 4.67, 40.07], [-4.12, 2.93, 39.96], [-4.12, 0.94, 38.66], [-5.68, 5.46, 38.18], [-4.12, 4.11, 37.71], [-4.12, 2.12, 36.41], [-5.68, 0.38, 36.29], [-5.7, 3.31, 35.2], [-4.12, 5.03, 35.11], [-4.12, 1.19, 33.84], [-5.67, 2.53, 33.32], [-4.12, 3.88, 32.93], [-4.12, 5.79, 31.68], [-5.64, 1.76, 31.45], [-5.56, 4.72, 30.25], [-4.12, 2.93, 30.14], [-7.23, 0.7, 48.49], [-8.79, 5.42, 47.85], [-7.23, 4.09, 47.52], [-7.23, 2.12, 46.3], [-8.79, 0.39, 46.02], [-8.79, 3.3, 44.99], [-7.23, 5.05, 44.78], [-7.23, 1.18, 43.53], [-8.79, 2.52, 43.09], [-7.23, 3.87, 42.62], [-7.23, 5.86, 41.32], [-8.79, 1.74, 41.2], [-8.79, 4.67, 40.07], [-7.23, 2.93, 39.96], [-7.23, 0.94, 38.66], [-8.79, 5.46, 38.18], [-7.23, 4.11, 37.71], [-7.23, 2.12, 36.41], [-8.79, 0.38, 36.29], [-8.8, 3.32, 35.14], [-7.23, 5.06, 35.04], [-7.25, 1.2, 33.75], [-8.78, 2.55, 33.26], [-7.21, 3.9, 32.8], [-7.18, 0.05, 31.49], [-8.76, 1.83, 31.34], [-8.72, 4.82, 30.17], [-7.17, 3.15, 30.26], [-10.34, 0.7, 48.49], [-11.9, 5.42, 47.85], [-10.34, 4.09, 47.52], [-10.34, 2.12, 46.3], [-11.9, 0.39, 46.02], [-11.9, 3.3, 44.99], [-10.34, 5.05, 44.78], [-10.34, 1.18, 43.53], [-11.9, 2.52, 43.09], [-10.34, 3.87, 42.62], [-10.34, 5.86, 41.32], [-11.9, 1.74, 41.2], [-11.9, 4.67, 40.07], [-10.34, 2.93, 39.96], [-10.34, 0.94, 38.66], [-11.9, 5.46, 38.18], [-10.34, 4.11, 37.71], [-10.34, 2.12, 36.41], [-11.9, 0.38, 36.29], [-11.89, 3.32, 35.14], [-10.34, 5.07, 35.01], [-10.34, 1.21, 33.68], [-11.9, 2.55, 33.26], [-10.34, 3.91, 32.75], [-10.34, 0.14, 31.38], [-11.93, 1.83, 31.34], [-11.97, 4.82, 30.17], [-10.34, 3.24, 30.3], [-1.02, 0.7, 48.49], [-2.57, 5.42, 47.85], [-1.01, 4.09, 47.52], [-1.02, 2.12, 46.3], [-2.57, 0.39, 46.02], [-2.57, 3.3, 44.99], [-1.02, 5.05, 44.78], [-1.02, 1.18, 43.53], [-2.57, 2.52, 43.09], [-1.02, 3.87, 42.62], [-1.02, 5.86, 41.32], [-2.57, 1.74, 41.2], [-2.57, 4.67, 40.07], [-1.02, 2.93, 39.96], [-1.02, 0.94, 38.66], [-2.57, 5.46, 38.18], [-1.02, 4.11, 37.71], [-1.02, 2.12, 36.41], [-2.57, 0.38, 36.29], [-2.55, 3.31, 35.2], [-1.01, 5.06, 35.04], [-1.0, 1.2, 33.75], [-2.58, 2.53, 33.32], [-1.04, 3.9, 32.8], [-1.07, 0.06, 31.48], [-2.62, 1.76, 31.45], [-2.69, 4.72, 30.25], [-1.08, 3.16, 30.27]], "relaxed_positions_A": [[-8.28, 0.44, 8.16], [-6.21, 1.59, 7.51], [-6.21, 2.96, 9.61], [-8.28, 4.42, 9.78], [-8.29, 0.05, 11.84], [-6.21, 1.51, 11.75], [-6.22, 2.93, 13.85], [-8.29, 4.4, 13.85], [-8.29, 0.0, 15.93], [-6.22, 1.47, 15.93], [-6.22, 2.93, 18.0], [-8.29, 4.4, 18.0], [-8.29, 0.0, 20.07], [-6.22, 1.47, 20.07], [-6.22, 2.93, 22.14], [-8.29, 4.4, 22.14], [-8.27, 5.85, 24.21], [-6.19, 1.43, 24.18], [-6.17, 2.88, 26.24], [-8.24, 4.36, 26.27], [-8.27, 0.02, 28.28], [-6.14, 1.46, 28.31], [-4.14, 0.44, 8.16], [-2.06, 1.59, 7.51], [-2.07, 2.96, 9.61], [-4.14, 4.42, 9.78], [-4.14, 0.05, 11.84], [-2.07, 1.51, 11.75], [-2.07, 2.93, 13.85], [-4.15, 4.4, 13.85], [-4.15, 0.0, 15.93], [-2.07, 1.47, 15.93], [-2.07, 2.93, 18.0], [-4.15, 4.4, 18.0], [-4.15, 0.0, 20.07], [-2.07, 1.47, 20.07], [-2.07, 2.93, 22.14], [-4.15, 4.4, 22.14], [-4.14, 5.81, 24.26], [-2.08, 1.43, 24.18], [-2.08, 2.88, 26.24], [-4.13, 4.37, 26.36], [-4.12, 5.63, 28.58], [-2.11, 1.46, 28.32], [-12.43, 0.44, 8.16], [-10.36, 1.59, 7.51], [-10.36, 2.96, 9.61], [-12.43, 4.42, 9.78], [-12.43, 0.05, 11.84], [-10.36, 1.51, 11.75], [-10.36, 2.93, 13.85], [0.0, 4.4, 13.85], [0.0, 0.0, 15.93], [-10.36, 1.47, 15.93], [-10.36, 2.93, 18.0], [0.0, 4.4, 18.0], [0.0, 0.0, 20.07], [-10.36, 1.47, 20.07], [-10.36, 2.93, 22.14], [0.0, 4.4, 22.14], [-0.0, 5.85, 24.21], [-10.35, 1.43, 24.17], [-10.34, 2.96, 26.17], [-0.01, 4.36, 26.27], [-12.41, 0.02, 28.28], [-10.34, 1.49, 28.22], [-4.12, 0.71, 48.5], [-5.68, 5.43, 47.86], [-4.12, 4.1, 47.53], [-4.13, 2.13, 46.31], [-5.68, 0.4, 46.03], [-5.68, 3.31, 45.0], [-4.13, 5.06, 44.79], [-4.13, 1.19, 43.54], [-5.68, 2.54, 43.1], [-4.13, 3.88, 42.63], [-4.12, 5.87, 41.33], [-5.68, 1.75, 41.21], [-5.68, 4.68, 40.08], [-4.12, 2.94, 39.97], [-4.12, 0.95, 38.67], [-5.68, 5.47, 38.19], [-4.12, 4.12, 37.72], [-4.12, 2.13, 36.42], [-5.68, 0.39, 36.3], [-5.7, 3.32, 35.21], [-4.12, 5.04, 35.12], [-4.12, 1.19, 33.85], [-5.67, 2.53, 33.33], [-4.13, 3.88, 32.94], [-4.13, 5.79, 31.68], [-5.64, 1.77, 31.46], [-5.56, 4.72, 30.26], [-4.13, 2.93, 30.16], [-7.23, 0.71, 48.5], [-8.79, 5.43, 47.86], [-7.23, 4.1, 47.53], [-7.23, 2.13, 46.31], [-8.79, 0.4, 46.03], [-8.79, 3.31, 45.0], [-7.24, 5.06, 44.79], [-7.23, 1.19, 43.54], [-8.79, 2.54, 43.1], [-7.23, 3.88, 42.63], [-7.23, 5.87, 41.33], [-8.79, 1.75, 41.21], [-8.79, 4.68, 40.08], [-7.23, 2.94, 39.97], [-7.23, 0.95, 38.67], [-8.79, 5.47, 38.19], [-7.23, 4.12, 37.72], [-7.23, 2.13, 36.42], [-8.79, 0.39, 36.3], [-8.8, 3.33, 35.15], [-7.24, 5.07, 35.05], [-7.25, 1.2, 33.76], [-8.78, 2.56, 33.27], [-7.21, 3.9, 32.81], [-7.18, 0.06, 31.49], [-8.76, 1.83, 31.35], [-8.71, 4.83, 30.18], [-7.16, 3.15, 30.28], [-10.34, 0.71, 48.5], [-11.9, 5.43, 47.86], [-10.34, 4.1, 47.53], [-10.34, 2.13, 46.31], [-11.9, 0.4, 46.03], [-11.9, 3.31, 45.0], [-10.34, 5.06, 44.79], [-10.34, 1.19, 43.54], [-11.9, 2.54, 43.1], [-10.34, 3.88, 42.63], [-10.34, 5.87, 41.33], [-11.9, 1.75, 41.21], [-11.9, 4.68, 40.08], [-10.34, 2.94, 39.97], [-10.34, 0.95, 38.67], [-11.9, 5.47, 38.19], [-10.34, 4.12, 37.72], [-10.34, 2.13, 36.42], [-11.9, 0.39, 36.3], [-11.88, 3.33, 35.15], [-10.34, 5.08, 35.01], [-10.34, 1.21, 33.69], [-11.9, 2.56, 33.27], [-10.34, 3.92, 32.75], [-10.34, 0.15, 31.38], [-11.93, 1.83, 31.35], [-11.97, 4.83, 30.18], [-10.34, 3.24, 30.31], [-1.02, 0.71, 48.5], [-2.57, 5.43, 47.86], [-1.02, 4.1, 47.53], [-1.02, 2.13, 46.31], [-2.57, 0.4, 46.03], [-2.57, 3.31, 45.0], [-1.02, 5.06, 44.79], [-1.02, 1.19, 43.54], [-2.57, 2.54, 43.1], [-1.02, 3.88, 42.63], [-1.02, 5.87, 41.33], [-2.57, 1.75, 41.21], [-2.57, 4.68, 40.08], [-1.02, 2.94, 39.97], [-1.02, 0.95, 38.67], [-2.57, 5.47, 38.19], [-1.02, 4.12, 37.72], [-1.02, 2.13, 36.42], [-2.57, 0.39, 36.3], [-2.55, 3.32, 35.21], [-1.01, 5.07, 35.05], [-1.0, 1.2, 33.76], [-2.58, 2.53, 33.33], [-1.04, 3.9, 32.81], [-1.07, 0.06, 31.48], [-2.61, 1.77, 31.46], [-2.69, 4.72, 30.26], [-1.09, 3.16, 30.28]], "largest_force_eV_per_A": 0.033}, "run_times": ["structure search with the learned potential PET-MAD and D3 (178 atoms): 341 s on 16 vCPUs (AMD EPYC).", "r²SCAN+rVV10 potentials and edges of a bulk crystal in our DFT code, 2 runs (2 to 14 atoms): 13 to 17 s each on 16 vCPUs (Intel Xeon).", "HSE06 band edges of a bulk crystal in our DFT code, 2 runs (2 to 14 atoms): 7 to 13 s each on 16 vCPUs (AMD EPYC, Intel Xeon).", "r²SCAN+rVV10 relaxation of a slab in our DFT code, 7 runs (66 to 178 atoms): 43 to 1,090 s each on 16 vCPUs (AMD EPYC, Intel Xeon).", "r²SCAN+rVV10 single point of a slab in our DFT code, 7 runs (66 to 178 atoms): 35 to 429 s each on 16 vCPUs (AMD EPYC, Intel Xeon)."]}